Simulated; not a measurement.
{"title": "Diffusion of Ar through CoAl, as an interstitial", "series": ["Ar in intermetallic compounds, between the sites", "Light impurities in CoAl, between the sites"], "method": "Plane-wave PAW DFT in VASP 6.6.1, in a neutral periodic cell of the ideal crystal, of fixed size, with no spin–orbit coupling. The supercells have no spin, though PBEsol tested the guest's main structures for a moment. The learned potentials PET-MAD-S 1.6 and PET-OMat-S 1.0 proposed structures and shaped the optimiser's steps, and give none of the values. r²SCAN relaxed them with quicker settings: a coarse 2×2×2 k-mesh, a smearing of 0.2 eV, a cutoff of 400 eV, and softer PAW datasets, some with fewer semicore shells. Those also gave the guest's force constants, by central differences with the host held still. Its final energies are single points at 500 eV, with the recommended or harder datasets, on a 5×5×5 mesh in the coarse mesh's density (Harris's energy), extrapolated from a smearing of 0.1 eV to none. For those each structure was given any symmetry that it had within 0.1 Å, and stretched to those datasets' lattice, which was relaxed at 800 eV. r²SCAN+rVV10, PBEsol and RPBE gave single points at those structures on the coarse mesh, stretched to each one's own lattice (for r²SCAN+rVV10 only to first order, by the pressure), and take r²SCAN's correction for the mesh and its force constants. Each relaxed its own gases and elements.", "search": "Between them the potentials found 10 forms and tried 67 paths. r²SCAN's runs on those that could matter numbered 8 for single points, 4 for relaxations and 4 for searches for saddles. Each new saddle that converged was followed down to its ends. Twenty random cases were searched again, harder and from another seed but with the same potentials. They gave no path that was over 0.02 eV (1%) lower. The guest may push out a host atom that stays near, but the crystal has no other defect. In a real film, grain boundaries are often much faster than the lattice.", "definitions": "A migration barrier is the highest saddle of the lowest path found on which the guest can travel without end in those directions, over its lowest form. Directions are on the conventional cell's three axes. The diffusivity is a lone interstitial's, from harmonic transition-state theory for each hop found, summed over the crystal's network of them. It counts only the guest's own vibrations, and leaves out the host's, tunnelling, recrossing, expansion, melting and changes of phase. The theory fails where a barrier is under a few kT, and an error of 0.1 eV is 0.75 decades at 400 °C. The activation energy and D₀ are those of the tangent to ln D against 1/kT. The permeability is the interstitials' steady flux times a film's thickness, with 1 bar of each named gas on one side and no guest on the other. It assumes a dilute solution, surfaces in equilibrium with the gases, and that no compound of the guest forms, so under a reactive gas it's only a coefficient, to be scaled down to the guest's real activity. A relaxation volume is the defect's swelling of the crystal at a fixed shape: the rise in the cell's pressure times its volume, over the bulk modulus for an even scaling of the perfect crystal. A free crystal's can differ much where the crystal is anisotropic or its atoms shift under pressure, and a small one even in sign. The strain energy is roughly what the even swelling would release, and hasn't been taken off.", "known_errors": "We found no sound measurement for this sort of guest and host, so these values are unchecked. In tests, a still finer mesh moved barriers by up to 0.04 eV (3%) in eight cases, harder datasets at 600 eV by up to 0.01 eV (1%) in six, and a self-consistent density by as much in five. The fine mesh's own correction can be 0.2 eV (about 10%), so the path that the coarse one chose may not be quite the lowest. The cell's size wasn't tested. Relaxation volumes come from the coarse mesh, and were up to 12% off for five interstitials, and probably about 20% for copper's vacancy, though one doubtful test gave 50%. A hop that seemed to lie well under the highest had only one single point, which can miss its top.", "doubts": ["In tests with spin in another program, r²SCAN gave this crystal moments, alone or around a vacancy, which are probably an error of that functional. These runs leave them out.", "Some of these results are doubtful; see the notes after them."], "host": {"name": "CoAl", "structure": "CsCl type", "space_group": "Pm-3m (221)", "r²SCAN lattice constants, Å": [2.822, 2.822, 2.822], "r²SCAN bulk modulus, under a uniform stretch with no relaxation, GPa": 198, "supercell": "108 sites, about 12 Å or more from their images", "formation energy, eV per atom": {"r²SCAN": -0.57, "r²SCAN+rVV10": -0.56, "PBEsol": -0.63, "RPBE": -0.58}, "r²SCAN mean Bader charges, e": {"Co": -2.05, "Al": 2.05}}, "traps": "In r²SCAN, the Al vacancy binds this guest by 7.04 eV. In r²SCAN, the Co vacancy binds this guest by 5.29 eV. With vacancies in equilibrium, r²SCAN has at most about 10^-32 of the guests as interstitials at 400 °C. So a measured diffusivity would be that much lower, unless the guest moves faster with vacancies, which wasn't calculated. Such traps lower the effective diffusivity, but not the steady permeation by interstitials.", "values": {"migration barrier in all three dimensions, eV": {"static": {"r²SCAN": 0.27, "r²SCAN+rVV10": 0.27, "PBEsol": 0.26, "RPBE": 0.26}, "with zero-point energies": {"r²SCAN": 0.25, "r²SCAN+rVV10": 0.25, "PBEsol": 0.25, "RPBE": 0.24}}, "agreement": "r²SCAN, r²SCAN+rVV10, PBEsol and RPBE put the lowest static barrier from 0.26 to 0.27 eV, a spread of 4% of r²SCAN's value.", "diffusivity": {"log₁₀ D, with D in m²/s": {"100 °C": {"r²SCAN": -10.5, "r²SCAN+rVV10": -10.5, "PBEsol": -10.5, "RPBE": -10.4}, "400 °C": {"r²SCAN": -9.0, "r²SCAN+rVV10": -9.0, "PBEsol": -8.9, "RPBE": -8.9}, "800 °C": {"r²SCAN": -8.3, "r²SCAN+rVV10": -8.3, "PBEsol": -8.3, "RPBE": -8.2}}, "activation energy at 400 °C, eV": {"r²SCAN": 0.25, "r²SCAN+rVV10": 0.25, "PBEsol": 0.25, "RPBE": 0.25}, "log₁₀ D₀ at 400 °C, with D₀ in m²/s": {"r²SCAN": -7.1, "r²SCAN+rVV10": -7.1, "PBEsol": -7.1, "RPBE": -7.1}}, "log₁₀ of the permeability, in atoms m⁻¹ s⁻¹": {"under Ar": {"100 °C": {"r²SCAN": -179.2, "r²SCAN+rVV10": -177.4, "PBEsol": -160.5, "RPBE": -167.0}, "400 °C": {"r²SCAN": -92.5, "r²SCAN+rVV10": -91.5, "PBEsol": -82.1, "RPBE": -85.7}, "800 °C": {"r²SCAN": -52.3, "r²SCAN+rVV10": -51.7, "PBEsol": -45.8, "RPBE": -48.0}}}}, "the lowest form, in r²SCAN": {"form": "The guest lies 1.52 Å from the nearest site, which is one of Co.", "guest's nearest atoms' distances, Å": {"Co": [1.98, 1.98], "Al": [2.12, 2.12, 2.57, 2.57]}, "guest's Bader charge, e": -0.68, "guest's Bader volume, Å³": 12.8, "quanta of the guest's vibrations, meV": [40, 41, 54], "relaxation volume, Å³": 27.6, "strain energy of the fixed cell, eV": 0.39, "atoms around the guest (x y z from it, Å)": "Co 1.85 0.00 -0.71; Co -1.85 0.00 -0.71; Al 0.00 1.82 1.10; Al 0.00 -1.82 1.10; Al 0.00 1.49 -2.09; Al 0.00 -1.49 -2.09; Co -1.44 0.00 2.31; Co 1.44 0.00 2.31; Co -1.42 -2.82 -0.57; Co 1.42 2.82 -0.57; Co -1.42 2.82 -0.57; Co 1.42 -2.82 -0.57; Al -2.86 -1.44 0.88; Al 2.86 1.44 0.88; Al 2.86 -1.44 0.88; Al -2.86 1.44 0.88"}, "the highest saddle for travel in all three dimensions, in r²SCAN": {"on a hop in which": "the guest moves 1.2 Å", "form": "The guest lies 1.36 Å from the nearest site, which is one of Co.", "guest's nearest atoms' distances, Å": {"Co": [1.95, 2.25, 2.25], "Al": [2.09, 2.09]}, "guest's Bader charge, e": -0.66, "guest's Bader volume, Å³": 12.7, "quanta of the guest's vibrations across the path, meV": [46, 52], "relaxation volume, Å³": 27.4, "strain energy of the fixed cell, eV": 0.38, "atoms around the guest (x y z from it, Å)": "Co -1.38 0.00 -1.38; Al 0.63 1.89 0.63; Al 0.63 -1.89 0.63; Co -0.96 0.00 2.04; Co 2.04 0.00 -0.96; Co 1.92 0.00 1.92; Al -2.42 -1.42 0.43; Al 0.43 1.42 -2.42; Al 0.43 -1.42 -2.42; Al -2.42 1.42 0.43; Co -0.97 -2.82 -0.97; Co -0.97 2.82 -0.97"}, "path": {"about": "These hops can be repeated without end, with any steps between forms that differ by under 0.35 Å, which are taken to have no barrier and aren't listed. Energies here are r²SCAN's with the quicker settings, which can be 0.1 eV or more off, over form A, which is the lowest. A form with no energy wasn't fully relaxed in DFT, and its shape may be a learned potential's.", "forms": {"A": {"energy, eV": 0.0, "form": "The guest lies 1.52 Å from the nearest site, which is one of Co.", "guest's nearest atoms' distances, Å": {"Co": [1.98, 1.98], "Al": [2.12, 2.12, 2.57, 2.57]}}}, "hops": [{"from": "A", "to": "A", "in which": "the guest moves 0.79 Å", "top, eV": 0.16}, {"from": "A", "to": "A", "in which": "the guest moves 1.2 Å", "top, eV": 0.28}]}, "notes_on_the_results": {"doubts": ["The fixed cell holds 0.39 eV of strain with the lowest interstitial, and in a larger one its energy would probably be lower by half of that or more.", "The fixed cell holds 0.38 eV of strain with the highest saddle, and in a larger one its energy would probably be lower by half of that or more."]}, "run_times": ["a perfect crystal, relaxed in r²SCAN in VASP, 4 runs (1 to 2 atoms): 50 to 189 s each on 32 vCPUs (AMD EPYC, Intel Xeon).", "a perfect crystal, relaxed in PBEsol in VASP, 3 runs (1 to 2 atoms): 21 to 140 s each on 32 vCPUs (AMD EPYC).", "a perfect crystal, relaxed in RPBE in VASP, 3 runs (1 to 2 atoms): 27 to 172 s each on 32 vCPUs (AMD EPYC).", "a perfect crystal, relaxed in r²SCAN+rVV10 in VASP, 3 runs (1 to 2 atoms): 52 to 237 s each on 32 vCPUs (AMD EPYC).", "a reference gas, relaxed in r²SCAN in VASP, with its vibrations (1 atoms): 55 s on 16 vCPUs (AMD EPYC).", "a reference gas, relaxed in PBEsol in VASP, with its vibrations (1 atoms): 25 s on 16 vCPUs (Intel Xeon).", "a reference gas, relaxed in RPBE in VASP, with its vibrations (1 atoms): 31 s on 16 vCPUs (AMD EPYC).", "a reference gas, relaxed in r²SCAN+rVV10 in VASP, with its vibrations (1 atoms): 80 s on 16 vCPUs (Intel Xeon).", "single points in r²SCAN and r²SCAN+rVV10 in VASP, with Bader charges by critic2, and r²SCAN's levels on the fine mesh, 4 runs (108 to 109 atoms): 1,360 to 11,653 s each on 32 vCPUs (AMD EPYC, Intel Xeon).", "a PBEsol single point in VASP, on the coarse mesh, 4 runs (108 to 109 atoms): 536 to 926 s each on 16 vCPUs (AMD EPYC, Intel Xeon).", "a RPBE single point in VASP, on the coarse mesh, 4 runs (108 to 109 atoms): 557 to 1,109 s each on 16 vCPUs (AMD EPYC, Intel Xeon).", "a search for forms and paths with the learned potential PET-MAD-S 1.6, which only proposes structures (109 atoms): 609 s on 8 vCPUs (AMD EPYC).", "a search for forms and paths with the learned potential PET-OMat-S 1.0, which only proposes structures (109 atoms): 652 s on 8 vCPUs (AMD EPYC).", "the choice of the next runs, with any further paths from the learned potential PET-MAD-S 1.6, 5 runs: 2 to 48 s each on 4 vCPUs (AMD EPYC, Intel Xeon).", "a r²SCAN single point in VASP, to screen a proposed structure, 8 runs (109 atoms): 812 to 1,576 s each on 16 vCPUs (AMD EPYC, Intel Xeon).", "a r²SCAN relaxation in VASP, with the guest's force constants, 4 runs (109 atoms): 2,291 to 10,615 s each on 32 vCPUs (AMD EPYC, Intel Xeon).", "a r²SCAN search for a saddle in VASP, with the guest's force constants and a descent to its ends, 4 runs (109 atoms): 2,001 to 4,291 s each on 32 vCPUs (AMD EPYC).", "PBEsol single points in VASP, with and without spin, 2 runs (109 atoms): 1,799 to 1,994 s each on 16 vCPUs (AMD EPYC)."]}